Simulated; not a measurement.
{"material": "P6₃/mmc WSe₂(0001) on Cmcm InI(010)", "family": "junctions of semiconductors and insulators", "design": {"substrate": "InI", "film": "WSe2", "fit": 1}, "method": "One abrupt interface between two stoichiometric slabs in vacuum, at 0 K, with the film strained to the substrate. Indices are on the axes of each space group's standard setting. Each crystal was relaxed beforehand in r²SCAN+rVV10 in VASP. The learned potential PET-MAD ranked its faces and endings, and with D3 chose the arrangement, and but for magnetic metals and some other magnets set the film's thinning and inner displacements and each slab's far face, which DFT holds as they are. r²SCAN+rVV10 in our DFT code (PAW, 480 eV, dipole correction) relaxed up to 6 Å on each side of the interface, and the same atoms of each slab alone, for up to three pairs of endings. The values are those of the pair with the highest work of separation less the cost of its two cuts, which is the potential's less what the bare slabs gain in DFT. Band edges are those of the unstrained bulk crystals in HSE06, plus any spin–orbit shift from r²SCAN in VASP, lined up by the atoms' potentials in each slab's middle, and followed to the interface along any field there.", "check_against_measurements": {"summary": "The valence offsets were compared with published measurements on 103 pairs, whatever face was measured, and the conduction offsets on 40, many of them derived from measured gaps. They were 0.91 and 0.93 eV off (root mean square). Half of the valence offsets were within 0.38 eV, but 19 missed by over 1 eV, and the worst by 3.9 eV. Sorted afterwards, those with a face that is said to be made neutral by a partly filled plane, or with a warning of a field, did no better than predicting no change, and those with a gap of over 6 eV were about 1.2 eV off. The work and the dipole are unchecked. About a fifth of the library was added after this comparison: most of its magnets, ordered alloys and semimetals, every crystal of over 24 atoms, and those with Pr, Nd or a noble gas.", "properties": {"valence offset": {"bar": "missed, with a mean error in a change of 0.92 eV, against a bar of 0.35 and 1.76 for predicting no change", "least_change_taken_as_resolved": "0.95 eV"}, "conduction offset": {"bar": "missed, with a mean error in a change of 0.70 eV, against a bar of 0.35 and 1.42 for predicting no change", "least_change_taken_as_resolved": "0.95 eV"}}}, "known_limit": "Our DFT code often warns that a k-mesh, which is shifted off Γ, lacks the crystal's symmetry. For 107 bulk crystals with that warning, the HSE06 gaps were within 0.1 eV of VASP's. Its effect on the slabs is untested.", "warnings": ["Nothing tests how far the two crystals would react in time, or whether this interface could be grown. Other faces, endings or oxygen contents can give very different values."], "substrate": {"formula": "InI", "space_group": "Cmcm", "lattice_lengths_A": [4.852, 12.628, 4.711], "face": "(010)", "cells_in_the_ending": 1, "outer_planes_before_relaxing": "In, I at 0.6 Å", "on_the_relaxed_bare_face": "each element's outermost atom lies at a depth of 0.0 Å for In and 0.6 Å for I", "hse06_gap_eV": 1.42, "r2scan_rvv10_gap_without_spin_orbit_coupling_eV": 1.26, "spin_orbit_coupling_included": true, "bare_ionisation_energy_eV": 4.69, "bare_electron_affinity_eV": 3.28}, "film": {"formula": "WSe2", "space_group": "P6_3/mmc", "lattice_lengths_A": [3.299, 3.299, 13.083], "face": "(0001)", "cells_in_the_ending": 1, "outer_planes_before_relaxing": "Se, W at 1.7 Å", "on_the_relaxed_bare_face": "each element's outermost atom lies at a depth of 0.0 Å for Se and 1.7 Å for W", "note": "The lattice lengths are the unstrained crystal's, and the bare levels the strained film's.", "hse06_gap_eV": 1.42, "r2scan_rvv10_gap_without_spin_orbit_coupling_eV": 1.12, "spin_orbit_coupling_included": true, "bare_ionisation_energy_eV": 5.14, "bare_electron_affinity_eV": 3.72}, "fit": "12 cells of WSe₂(0001) on 5 of InI(010), with [11-20] along [101], in 114.3 Å² and 224 atoms; the film is strained by +3.0% and −1.9% in the plane and +0.1% along its normal", "values": {"valence_offset_eV": -0.38, "conduction_offset_eV": -0.38, "work_of_separation_J_per_m2": 0.31, "shortest_distance_across_A": 3.44, "interface_dipole_eV": 0.06, "alignment": "staggered (type II), with the lower conduction edge in WSe₂ and the higher valence edge in InI"}, "standard_errors": {}, "definitions": {"valence_offset_eV": "The film's valence edge less the substrate's.", "conduction_offset_eV": "The film's conduction edge less the substrate's.", "work_of_separation_J_per_m2": "The energy to part the interface into two relaxed slabs, with the film still strained.", "shortest_distance_across_A": "The shortest distance between an atom of the substrate and one of the film.", "interface_dipole_eV": "How far joining raises the film's levels against the substrate's, from where a common vacuum level puts them."}, "search": ["the learned potential PET-MAD, with D3's dispersion, relaxed 32 placings, and has a work of separation of 0.32 J/m² for this one", "InI ends, before relaxing and in one cell of its face, in In, I at 0.6 Å", "WSe₂ ends, before relaxing and in one cell of its face, in Se, W at 1.7 Å"], "other_endings": [], "bonding": "shortest distance across 3.44 Å (Se–In, the film's atom first); contacts within 1.17 times their covalent radii and 0.7 Å of both atoms' shortest: none", "structure": {"cell_A": [[4.711, 4.852, 0.0], [-14.133, 9.704, 0.0], [0.0, 0.0, 64.0]], "symbols": "In I I In In I I In In I I In In I I In In I I In In I I In In I I In In I I In In I I In In I I In In I I In In I I In In I I In In I I In In I I In In I I In In I I In In I I In In I I In In I I In Se W Se Se W Se Se W Se Se W Se Se W Se Se W Se Se W Se Se W Se Se W Se Se W Se Se W Se Se W Se Se W Se Se W Se Se W Se Se W Se Se W Se Se W Se Se W Se Se W Se Se W Se Se W Se Se W Se Se W Se Se W Se Se W Se Se W Se Se W Se Se W Se Se W Se Se W Se Se W Se Se W Se Se W Se Se W Se Se W Se Se W Se Se W Se Se W Se Se W Se Se W Se Se W Se Se W Se Se W Se Se W Se Se W Se Se W Se Se W Se", "substrate_atoms": 80, "positions_from_the_learned_potential_A": [[-12.95, 9.7, 7.5], [-10.59, 7.28, 8.07], [-8.24, 9.7, 10.71], [-5.9, 12.12, 11.29], [-8.24, 12.13, 13.8], [-10.6, 9.7, 14.39], [-8.24, 12.13, 17.01], [-5.89, 9.7, 17.6], [-12.96, 9.7, 20.11], [-5.89, 12.13, 20.7], [-8.24, 9.7, 23.32], [-10.6, 7.28, 23.91], [-8.28, 12.09, 26.46], [-10.68, 9.62, 26.95], [-8.39, 11.97, 29.64], [-5.75, 9.82, 30.18], [-3.52, 9.7, 7.5], [-1.17, 7.28, 8.07], [-3.53, 4.85, 10.71], [-1.18, 7.27, 11.29], [-3.53, 7.28, 13.8], [-5.89, 4.85, 14.39], [-3.53, 7.28, 17.01], [-1.18, 4.85, 17.6], [-3.53, 9.7, 20.11], [-1.18, 7.28, 20.7], [-3.53, 4.85, 23.32], [-1.18, 7.28, 23.91], [-3.55, 7.23, 26.46], [-5.95, 4.78, 26.97], [-3.64, 7.14, 29.65], [-1.14, 4.87, 30.22], [-8.24, 9.7, 7.5], [-5.88, 7.28, 8.07], [-3.53, 9.7, 10.71], [-5.9, 7.27, 11.29], [-8.24, 7.28, 13.8], [-5.89, 9.7, 14.39], [-8.24, 7.28, 17.01], [-5.89, 4.85, 17.6], [-8.24, 9.7, 20.11], [-5.89, 7.28, 20.7], [-3.53, 9.7, 23.32], [-5.89, 7.28, 23.91], [-8.2, 7.3, 26.46], [-5.81, 9.79, 26.95], [-8.08, 7.45, 29.64], [-5.96, 4.74, 30.22], [1.19, 4.85, 7.5], [-10.59, 12.13, 8.07], [-12.95, 9.7, 10.71], [-10.61, 12.12, 11.29], [1.18, 2.43, 13.8], [3.53, 4.85, 14.39], [1.18, 2.43, 17.01], [-10.6, 9.7, 17.6], [1.18, 4.85, 20.11], [-10.6, 12.13, 20.7], [-12.96, 9.7, 23.32], [-10.6, 12.13, 23.91], [1.2, 2.43, 26.45], [3.57, 4.9, 26.97], [1.26, 2.53, 29.63], [-10.73, 9.59, 30.2], [-3.52, 4.85, 7.5], [-1.17, 2.43, 8.07], [1.18, 4.85, 10.71], [-1.18, 2.42, 11.29], [1.18, 7.28, 13.8], [-1.18, 4.85, 14.39], [-3.53, 2.43, 17.01], [3.53, 4.85, 17.6], [-3.53, 4.85, 20.11], [-1.18, 2.43, 20.7], [1.18, 4.85, 23.32], [-1.18, 2.43, 23.91], [-3.52, 2.43, 26.45], [-1.16, 4.87, 26.96], [-3.49, 2.46, 29.63], [3.6, 4.93, 30.22], [-0.58, 0.51, 56.5], [-10.53, 13.2, 54.84], [-0.58, 0.51, 53.19], [-10.52, 13.23, 49.87], [-0.57, 0.54, 48.21], [-10.52, 13.23, 46.55], [-0.58, 0.54, 43.32], [-10.53, 13.23, 41.66], [-0.58, 0.54, 40.0], [-10.51, 13.3, 36.68], [-0.55, 0.6, 35.01], [-10.49, 13.28, 33.37], [1.78, 2.94, 56.5], [-12.88, 10.77, 54.84], [1.78, 2.94, 53.19], [-12.87, 10.8, 49.87], [1.78, 2.97, 48.21], [-12.87, 10.8, 46.55], [1.78, 2.97, 43.32], [-12.88, 10.8, 41.66], [1.78, 2.97, 40.0], [-12.87, 10.88, 36.68], [1.8, 3.03, 35.01], [-12.84, 10.85, 33.37], [-11.57, 9.41, 56.5], [-7.39, 12.39, 54.84], [-11.57, 9.41, 53.19], [-7.38, 12.42, 49.87], [-11.56, 9.44, 48.21], [-7.38, 12.42, 46.55], [-11.57, 9.44, 43.32], [-7.39, 12.42, 41.66], [-11.57, 9.44, 40.0], [-7.36, 12.49, 36.7], [-11.54, 9.5, 35.04], [-7.34, 12.48, 33.39], [-6.07, 11.03, 56.5], [-6.6, 9.16, 54.84], [-6.08, 11.02, 53.19], [-6.59, 9.18, 49.87], [-6.07, 11.06, 48.21], [-6.59, 9.18, 46.55], [-6.08, 11.06, 43.32], [-6.6, 9.19, 41.66], [-6.08, 11.06, 40.0], [-6.57, 9.24, 36.71], [-6.05, 11.12, 35.06], [-6.58, 9.25, 33.4], [-9.22, 11.84, 56.5], [-9.74, 9.96, 54.84], [-9.22, 11.83, 53.19], [-9.73, 9.99, 49.87], [-9.21, 11.86, 48.21], [-9.73, 9.99, 46.55], [-9.22, 11.87, 43.32], [-9.74, 9.99, 41.66], [-9.22, 11.87, 40.0], [-9.72, 10.06, 36.7], [-9.18, 11.93, 35.04], [-9.7, 10.06, 33.4], [-8.43, 8.6, 56.5], [-8.96, 6.73, 54.84], [-8.43, 8.6, 53.19], [-8.95, 6.76, 49.87], [-8.42, 8.63, 48.21], [-8.95, 6.76, 46.55], [-8.43, 8.63, 43.32], [-8.96, 6.76, 41.66], [-8.43, 8.63, 40.0], [-8.92, 6.82, 36.71], [-8.41, 8.69, 35.06], [-8.94, 6.83, 33.4], [-7.64, 5.37, 56.5], [-3.46, 8.35, 54.84], [-7.65, 5.36, 53.19], [-3.45, 8.38, 49.87], [-7.64, 5.4, 48.21], [-3.45, 8.38, 46.55], [-7.65, 5.4, 43.32], [-3.46, 8.38, 41.66], [-7.65, 5.4, 40.0], [-3.42, 8.43, 36.69], [-7.62, 5.46, 35.04], [-3.44, 8.46, 33.37], [-5.29, 7.79, 56.5], [-5.82, 5.92, 54.84], [-5.29, 7.79, 53.19], [-5.81, 5.95, 49.87], [-5.28, 7.82, 48.21], [-5.81, 5.95, 46.55], [-5.29, 7.82, 43.32], [-5.82, 5.95, 41.66], [-5.29, 7.82, 40.0], [-5.78, 6.01, 36.69], [-5.26, 7.89, 35.04], [-5.8, 6.04, 33.38], [-4.5, 4.56, 56.5], [-0.32, 7.54, 54.84], [-4.51, 4.56, 53.19], [-0.31, 7.57, 49.87], [-4.5, 4.59, 48.21], [-0.31, 7.57, 46.55], [-4.51, 4.59, 43.32], [-0.32, 7.57, 41.66], [-4.51, 4.59, 40.0], [-0.29, 7.63, 36.66], [-4.48, 4.65, 35.01], [-0.3, 7.64, 33.35], [0.99, 6.18, 56.5], [0.46, 4.3, 54.84], [0.99, 6.17, 53.19], [0.47, 4.33, 49.87], [1.0, 6.2, 48.21], [0.47, 4.33, 46.55], [0.99, 6.21, 43.32], [0.47, 4.33, 41.66], [0.99, 6.21, 40.0], [0.49, 4.4, 36.65], [1.02, 6.27, 35.0], [0.5, 4.39, 33.34], [-2.15, 6.98, 56.5], [-2.68, 5.11, 54.84], [-2.15, 6.98, 53.19], [-2.67, 5.14, 49.87], [-2.14, 7.01, 48.21], [-2.67, 5.14, 46.55], [-2.15, 7.01, 43.32], [-2.68, 5.14, 41.66], [-2.15, 7.01, 40.0], [-2.64, 5.2, 36.66], [-2.12, 7.08, 35.01], [-2.66, 5.21, 33.35], [-1.36, 3.75, 56.5], [-1.89, 1.88, 54.84], [-1.37, 3.75, 53.19], [-1.88, 1.91, 49.87], [-1.36, 3.78, 48.21], [-1.88, 1.91, 46.55], [-1.36, 3.78, 43.32], [-1.89, 1.91, 41.66], [-1.36, 3.78, 40.0], [-1.87, 1.98, 36.65], [-1.34, 3.84, 35.0], [-1.85, 1.97, 33.34]], "relaxed_positions_A": [[-12.95, 9.7, 7.5], [-10.59, 7.28, 8.07], [-8.24, 9.7, 10.71], [-5.9, 12.12, 11.29], [-8.24, 12.13, 13.8], [-10.6, 9.7, 14.39], [-8.24, 12.13, 17.01], [-5.89, 9.7, 17.6], [-12.96, 9.7, 20.11], [-5.89, 12.13, 20.7], [-8.24, 9.7, 23.32], [-10.6, 7.28, 23.91], [-8.29, 12.08, 26.45], [-10.68, 9.62, 26.98], [-8.41, 11.95, 29.67], [-5.74, 9.83, 30.14], [-3.52, 9.7, 7.5], [-1.17, 7.28, 8.07], [-3.53, 4.85, 10.71], [-1.18, 7.27, 11.29], [-3.53, 7.28, 13.8], [-5.89, 4.85, 14.39], [-3.53, 7.28, 17.01], [-1.18, 4.85, 17.6], [-3.53, 9.7, 20.11], [-1.18, 7.28, 20.7], [-3.53, 4.85, 23.32], [-1.18, 7.28, 23.91], [-3.55, 7.23, 26.45], [-5.94, 4.79, 27.0], [-3.63, 7.14, 29.68], [-1.15, 4.86, 30.18], [-8.24, 9.7, 7.5], [-5.88, 7.28, 8.07], [-3.53, 9.7, 10.71], [-5.9, 7.27, 11.29], [-8.24, 7.28, 13.8], [-5.89, 9.7, 14.39], [-8.24, 7.28, 17.01], [-5.89, 4.85, 17.6], [-8.24, 9.7, 20.11], [-5.89, 7.28, 20.7], [-3.53, 9.7, 23.32], [-5.89, 7.28, 23.91], [-8.2, 7.32, 26.45], [-5.8, 9.78, 26.98], [-8.07, 7.47, 29.67], [-5.97, 4.74, 30.17], [1.19, 4.85, 7.5], [-10.59, 12.13, 8.07], [-12.95, 9.7, 10.71], [-10.61, 12.12, 11.29], [1.18, 2.43, 13.8], [3.53, 4.85, 14.39], [1.18, 2.43, 17.01], [-10.6, 9.7, 17.6], [1.18, 4.85, 20.11], [-10.6, 12.13, 20.7], [-12.96, 9.7, 23.32], [-10.6, 12.13, 23.91], [1.2, 2.45, 26.44], [3.59, 4.9, 27.0], [1.28, 2.56, 29.66], [-10.75, 9.59, 30.16], [-3.52, 4.85, 7.5], [-1.17, 2.43, 8.07], [1.18, 4.85, 10.71], [-1.18, 2.42, 11.29], [1.18, 7.28, 13.8], [-1.18, 4.85, 14.39], [-3.53, 2.43, 17.01], [3.53, 4.85, 17.6], [-3.53, 4.85, 20.11], [-1.18, 2.43, 20.7], [1.18, 4.85, 23.32], [-1.18, 2.43, 23.91], [-3.52, 2.43, 26.43], [-1.17, 4.86, 26.99], [-3.52, 2.44, 29.67], [3.61, 4.96, 30.18], [-0.55, 0.57, 56.43], [-10.5, 13.26, 54.77], [-0.55, 0.57, 53.11], [-10.49, 13.29, 49.79], [-0.54, 0.6, 48.13], [-10.49, 13.29, 46.47], [-0.55, 0.6, 43.25], [-10.49, 13.29, 41.59], [-0.55, 0.6, 39.93], [-10.51, 13.3, 36.69], [-0.55, 0.6, 35.01], [-10.49, 13.27, 33.37], [1.81, 3.0, 56.43], [-12.85, 10.83, 54.77], [1.81, 3.0, 53.11], [-12.84, 10.86, 49.79], [1.82, 3.03, 48.13], [-12.84, 10.86, 46.47], [1.81, 3.03, 43.25], [-12.85, 10.86, 41.59], [1.81, 3.03, 39.93], [-12.87, 10.87, 36.69], [1.8, 3.02, 35.02], [-12.84, 10.84, 33.36], [-11.54, 9.47, 56.43], [-7.36, 12.45, 54.77], [-11.54, 9.47, 53.11], [-7.35, 12.48, 49.79], [-11.53, 9.5, 48.13], [-7.35, 12.48, 46.47], [-11.54, 9.5, 43.25], [-7.35, 12.48, 41.59], [-11.54, 9.5, 39.93], [-7.36, 12.49, 36.72], [-11.54, 9.5, 35.05], [-7.35, 12.48, 33.4], [-6.04, 11.09, 56.43], [-6.57, 9.22, 54.77], [-6.04, 11.08, 53.11], [-6.56, 9.24, 49.79], [-6.04, 11.12, 48.13], [-6.56, 9.24, 46.47], [-6.04, 11.12, 43.25], [-6.57, 9.24, 41.59], [-6.04, 11.12, 39.93], [-6.57, 9.24, 36.73], [-6.05, 11.12, 35.07], [-6.59, 9.25, 33.42], [-9.18, 11.9, 56.43], [-9.71, 10.02, 54.77], [-9.19, 11.89, 53.11], [-9.7, 10.05, 49.79], [-9.18, 11.92, 48.13], [-9.7, 10.05, 46.47], [-9.18, 11.93, 43.25], [-9.71, 10.05, 41.59], [-9.18, 11.92, 39.93], [-9.72, 10.06, 36.72], [-9.18, 11.93, 35.06], [-9.7, 10.05, 33.41], [-8.4, 8.66, 56.43], [-8.93, 6.79, 54.77], [-8.4, 8.66, 53.11], [-8.92, 6.82, 49.79], [-8.39, 8.69, 48.13], [-8.92, 6.82, 46.47], [-8.4, 8.69, 43.25], [-8.92, 6.82, 41.59], [-8.4, 8.69, 39.93], [-8.93, 6.81, 36.73], [-8.41, 8.68, 35.08], [-8.94, 6.82, 33.4], [-7.61, 5.43, 56.43], [-3.43, 8.41, 54.77], [-7.61, 5.42, 53.11], [-3.42, 8.44, 49.79], [-7.61, 5.45, 48.13], [-3.42, 8.44, 46.47], [-7.61, 5.46, 43.25], [-3.43, 8.44, 41.59], [-7.61, 5.46, 39.93], [-3.42, 8.43, 36.7], [-7.62, 5.46, 35.05], [-3.44, 8.46, 33.38], [-5.26, 7.85, 56.43], [-5.79, 5.98, 54.77], [-5.26, 7.85, 53.11], [-5.78, 6.01, 49.79], [-5.25, 7.88, 48.13], [-5.78, 6.01, 46.47], [-5.26, 7.88, 43.25], [-5.78, 6.01, 41.59], [-5.26, 7.88, 39.93], [-5.78, 6.0, 36.7], [-5.26, 7.89, 35.06], [-5.8, 6.04, 33.39], [-4.47, 4.62, 56.43], [-0.29, 7.6, 54.77], [-4.47, 4.62, 53.11], [-0.28, 7.63, 49.79], [-4.47, 4.65, 48.13], [-0.28, 7.63, 46.47], [-4.47, 4.65, 43.25], [-0.29, 7.63, 41.59], [-4.47, 4.65, 39.93], [-0.29, 7.62, 36.67], [-4.48, 4.65, 35.02], [-0.3, 7.63, 33.35], [1.02, 6.23, 56.43], [0.5, 4.36, 54.77], [1.02, 6.23, 53.11], [0.5, 4.39, 49.79], [1.03, 6.26, 48.13], [0.5, 4.39, 46.47], [1.02, 6.26, 43.25], [0.5, 4.39, 41.59], [1.02, 6.26, 39.93], [0.49, 4.4, 36.66], [1.02, 6.27, 35.0], [0.51, 4.39, 33.34], [-2.12, 7.04, 56.43], [-2.64, 5.17, 54.77], [-2.12, 7.04, 53.11], [-2.64, 5.2, 49.79], [-2.11, 7.07, 48.13], [-2.64, 5.2, 46.47], [-2.12, 7.07, 43.25], [-2.64, 5.2, 41.59], [-2.12, 7.07, 39.93], [-2.64, 5.2, 36.67], [-2.12, 7.08, 35.02], [-2.66, 5.21, 33.35], [-1.33, 3.81, 56.43], [-1.86, 1.94, 54.77], [-1.33, 3.81, 53.11], [-1.85, 1.97, 49.79], [-1.33, 3.84, 48.13], [-1.85, 1.97, 46.47], [-1.33, 3.84, 43.25], [-1.86, 1.97, 41.59], [-1.33, 3.84, 39.93], [-1.86, 1.97, 36.66], [-1.33, 3.84, 35.0], [-1.85, 1.96, 33.34]], "largest_force_eV_per_A": 0.031}, "run_times": ["structure search with the learned potential PET-MAD and D3 (224 atoms): 304 s on 16 vCPUs (AMD EPYC).", "r²SCAN+rVV10 potentials and edges of a bulk crystal in our DFT code, 2 runs (4 to 6 atoms): 4 to 6 s each on 16 vCPUs (AMD EPYC).", "HSE06 band edges of a bulk crystal in our DFT code, 2 runs (4 to 6 atoms): 8 to 15 s each on 16 vCPUs (AMD EPYC).", "r²SCAN+rVV10 relaxation of a slab in our DFT code (224 atoms): 508 s on 60 vCPUs (Intel Xeon).", "r²SCAN+rVV10 single point of a slab in our DFT code (224 atoms): 458 s on 60 vCPUs (Intel Xeon).", "r²SCAN+rVV10 relaxation of a slab in our DFT code, 2 runs (80 to 144 atoms): 67 to 526 s each on 16 vCPUs (AMD EPYC).", "r²SCAN+rVV10 single point of a slab in our DFT code, 2 runs (80 to 144 atoms): 73 to 456 s each on 16 vCPUs (AMD EPYC, Intel Xeon)."]}